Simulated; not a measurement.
{"material": "Pnnm RuSb₂(010) on P4₂/mnm GeO₂(110)", "family": "junctions of semiconductors and insulators", "design": {"substrate": "GeO2", "film": "RuSb2", "fit": 1}, "method": "One abrupt interface between two stoichiometric slabs in vacuum, at 0 K, with the film strained to the substrate. Indices are on the axes of each space group's standard setting. Each crystal was relaxed beforehand in r²SCAN+rVV10 in VASP. The learned potential PET-MAD ranked its faces and endings, and with D3 chose the arrangement, and but for magnetic metals and some other magnets set the film's thinning and inner displacements and each slab's far face, which DFT holds as they are. r²SCAN+rVV10 in our DFT code (PAW, 480 eV, dipole correction) relaxed up to 6 Å on each side of the interface, and the same atoms of each slab alone, for up to three pairs of endings. The values are those of the pair with the highest work of separation less the cost of its two cuts, which is the potential's less what the bare slabs gain in DFT. Band edges are those of the unstrained bulk crystals in HSE06, plus any spin–orbit shift from r²SCAN in VASP, lined up by the atoms' potentials in each slab's middle, and followed to the interface along any field there.", "check_against_measurements": {"summary": "The valence offsets were compared with published measurements on 103 pairs, whatever face was measured, and the conduction offsets on 40, many of them derived from measured gaps. They were 0.91 and 0.93 eV off (root mean square). Half of the valence offsets were within 0.38 eV, but 19 missed by over 1 eV, and the worst by 3.9 eV. Sorted afterwards, those with a face that is said to be made neutral by a partly filled plane, or with a warning of a field, did no better than predicting no change, and those with a gap of over 6 eV were about 1.2 eV off. The work and the dipole are unchecked. About a fifth of the library was added after this comparison: most of its magnets, ordered alloys and semimetals, every crystal of over 24 atoms, and those with Pr, Nd or a noble gas.", "properties": {"valence offset": {"bar": "missed, with a mean error in a change of 0.92 eV, against a bar of 0.35 and 1.76 for predicting no change", "least_change_taken_as_resolved": "0.95 eV"}, "conduction offset": {"bar": "missed, with a mean error in a change of 0.70 eV, against a bar of 0.35 and 1.42 for predicting no change", "least_change_taken_as_resolved": "0.95 eV"}}}, "warnings": ["Nothing tests how far the two crystals would react in time, or whether this interface could be grown. Other faces, endings or oxygen contents can give very different values."], "caution": "Some of these results are doubtful; see the notes after them.", "substrate": {"formula": "GeO2", "space_group": "P4_2/mnm", "lattice_lengths_A": [4.4, 4.4, 2.875], "face": "(110)", "cells_in_the_ending": 1, "outer_planes_before_relaxing": "O, Ge₂O₂ at 1.2 Å, O at 2.4 Å", "on_the_relaxed_bare_face": "each element's outermost atom lies at a depth of 0.0 Å for O and 1.1 Å for Ge", "hse06_gap_eV": 3.75, "r2scan_rvv10_gap_without_spin_orbit_coupling_eV": 2.51, "spin_orbit_coupling_included": true, "bare_ionisation_energy_eV": 9.31, "bare_electron_affinity_eV": 5.56}, "film": {"formula": "RuSb2", "space_group": "Pnnm", "lattice_lengths_A": [5.96, 6.696, 3.201], "face": "(010)", "cells_in_the_ending": 1, "outer_planes_before_relaxing": "Sb, Ru at 0.9 Å, Sb at 1.9 Å", "on_the_relaxed_bare_face": "each element's outermost atom lies at a depth of 0.0 Å for Sb and 1.2 Å for Ru", "note": "The lattice lengths are the unstrained crystal's, and the bare levels the strained film's.", "hse06_gap_eV": 0.52, "r2scan_rvv10_gap_without_spin_orbit_coupling_eV": 0.17, "spin_orbit_coupling_included": true, "bare_ionisation_energy_eV": 5.33, "bare_electron_affinity_eV": 4.81}, "fit": "2 cells of RuSb₂(010) on 2 of GeO₂(110), with [100] along [001], in 35.8 Å² and 114 atoms; the film is strained by −2.8% and −3.5% in the plane and +1.8% along its normal", "values": {"valence_offset_eV": 3.31, "conduction_offset_eV": 0.08, "work_of_separation_J_per_m2": 0.59, "shortest_distance_across_A": 2.09, "interface_dipole_eV": -0.67, "alignment": "between types I and II, as the two conduction edges are nearly level"}, "standard_errors": {"valence_offset_eV": 0.2, "conduction_offset_eV": 0.2, "interface_dipole_eV": 0.2}, "definitions": {"valence_offset_eV": "The film's valence edge less the substrate's.", "conduction_offset_eV": "The film's conduction edge less the substrate's.", "work_of_separation_J_per_m2": "The energy to part the interface into two relaxed slabs, with the film still strained.", "shortest_distance_across_A": "The shortest distance between an atom of the substrate and one of the film.", "interface_dipole_eV": "How far joining raises the film's levels against the substrate's, from where a common vacuum level puts them.", "standard_errors": "Rough allowances for tied endings, a field in a slab, charge in r²SCAN's bands or a semimetal's gap on the k-mesh. They aren't statistical, and leave out the method's own error."}, "search": ["the learned potential PET-MAD, with D3's dispersion, relaxed 32 placings, and has a work of separation of 0.84 J/m² for this one", "GeO₂ ends, before relaxing and in one cell of its face, in O, Ge₂O₂ at 1.2 Å, O at 2.4 Å", "RuSb₂ ends, before relaxing and in one cell of its face, in Sb, Ru at 0.9 Å, Sb at 1.9 Å"], "other_endings": [], "bonding": "shortest distance across 2.09 Å (Sb–O, the film's atom first); contacts within 1.17 times their covalent radii and 0.7 Å of both atoms' shortest: Sb–O 2.8 per nm² at 2.09 Å, Sb–Ge 2.8 per nm² at 2.78 Å", "structure": {"cell_A": [[5.751, 0.0, 0.0], [0.0, 6.222, 0.0], [0.0, 0.0, 56.0]], "symbols": "O Ge Ge O O O O Ge Ge O O O O Ge Ge O O O O Ge Ge O O O O Ge Ge O O O O Ge Ge O O O O Ge Ge O O O O Ge Ge O O O O Ge Ge O O O O Ge Ge O O O O Ge Ge O O O O Ge Ge O O O Sb Ru Sb Sb Ru Sb Sb Ru Sb Sb Ru Sb Sb Ru Sb Sb Ru Sb Sb Ru Sb Sb Ru Sb Sb Ru Sb Sb Ru Sb Sb Ru Sb Sb Ru Sb Sb Ru Sb Sb Ru Sb", "substrate_atoms": 72, "positions_from_the_learned_potential_A": [[5.75, 0.0, 6.82], [5.75, 3.11, 8.21], [1.44, 6.22, 7.9], [1.44, 1.96, 7.92], [1.44, 4.26, 7.91], [0.0, 6.22, 9.26], [5.75, 3.11, 10.0], [5.75, 6.22, 11.13], [1.44, 3.11, 11.24], [1.44, 5.0, 11.19], [1.44, 1.22, 11.19], [0.0, 3.11, 12.4], [0.0, 0.0, 13.09], [0.0, 3.11, 14.3], [1.44, 0.0, 14.3], [1.44, 1.9, 14.3], [1.44, 4.32, 14.3], [0.0, 0.0, 15.51], [0.0, 3.11, 16.2], [0.0, 0.0, 17.41], [1.44, 3.11, 17.41], [1.44, 5.01, 17.41], [1.44, 1.21, 17.41], [0.0, 3.11, 18.62], [0.0, 0.0, 19.31], [5.75, 3.11, 20.52], [1.42, 6.22, 20.48], [1.43, 1.9, 20.54], [1.43, 4.33, 20.54], [0.0, 6.22, 21.77], [0.0, 3.12, 22.49], [0.0, 0.01, 23.67], [1.49, 3.11, 23.69], [1.48, 5.04, 23.74], [1.48, 1.19, 23.73], [5.75, 3.11, 24.86], [2.87, 0.0, 6.82], [2.87, 3.11, 8.21], [4.31, 6.22, 7.9], [4.31, 1.96, 7.92], [4.31, 4.26, 7.91], [2.88, 6.22, 9.26], [2.87, 3.11, 10.0], [2.87, 6.22, 11.13], [4.31, 3.11, 11.24], [4.31, 5.0, 11.19], [4.31, 1.22, 11.19], [2.88, 3.11, 12.4], [2.88, 0.0, 13.09], [2.88, 3.11, 14.3], [4.31, 0.0, 14.3], [4.31, 1.9, 14.3], [4.31, 4.32, 14.3], [2.88, 0.0, 15.51], [2.88, 3.11, 16.2], [2.88, 0.0, 17.41], [4.31, 3.11, 17.41], [4.31, 5.01, 17.41], [4.31, 1.21, 17.41], [2.88, 3.11, 18.62], [2.88, 0.0, 19.31], [2.87, 3.11, 20.5], [4.33, 0.0, 20.48], [4.32, 1.9, 20.55], [4.32, 4.33, 20.54], [2.87, 6.22, 21.68], [2.87, 3.12, 22.4], [2.88, 0.0, 23.45], [4.26, 3.11, 23.68], [4.27, 5.04, 23.73], [4.27, 1.19, 23.72], [2.88, 3.11, 24.87], [1.8, 0.01, 49.18], [3.57, 4.68, 47.94], [5.5, 0.01, 47.12], [2.62, 4.68, 45.62], [0.76, 0.01, 44.66], [4.67, 4.68, 43.67], [1.79, 0.02, 42.24], [3.65, 4.68, 41.25], [5.51, 0.01, 40.27], [2.64, 4.67, 38.83], [0.77, 0.01, 37.85], [4.67, 4.68, 36.86], [1.79, 0.02, 35.43], [3.65, 4.68, 34.44], [5.51, 0.01, 33.46], [2.64, 4.67, 32.02], [0.78, 0.01, 31.02], [4.68, 4.69, 30.08], [1.78, 0.01, 28.56], [3.72, 4.73, 27.73], [5.51, 0.01, 26.52], [1.8, 3.12, 49.18], [3.57, 1.57, 47.94], [5.5, 3.13, 47.12], [2.62, 1.57, 45.62], [0.76, 3.12, 44.66], [4.67, 1.57, 43.67], [1.79, 3.13, 42.24], [3.65, 1.57, 41.25], [5.51, 3.12, 40.27], [2.64, 1.56, 38.83], [0.77, 3.12, 37.85], [4.67, 1.57, 36.86], [1.79, 3.13, 35.43], [3.65, 1.57, 34.44], [5.51, 3.12, 33.46], [2.64, 1.56, 32.02], [0.78, 3.12, 31.02], [4.68, 1.55, 30.07], [1.95, 3.12, 28.68], [3.72, 1.51, 27.73], [5.52, 3.12, 26.9]], "relaxed_positions_A": [[5.75, 0.0, 6.82], [5.75, 3.11, 8.21], [1.44, 6.22, 7.9], [1.44, 1.96, 7.92], [1.44, 4.26, 7.91], [0.0, 6.22, 9.26], [5.75, 3.11, 10.0], [5.75, 6.22, 11.13], [1.44, 3.11, 11.24], [1.44, 5.0, 11.19], [1.44, 1.22, 11.19], [0.0, 3.11, 12.4], [0.0, 0.0, 13.09], [0.0, 3.11, 14.3], [1.44, 0.0, 14.3], [1.44, 1.9, 14.3], [1.44, 4.32, 14.3], [0.0, 0.0, 15.51], [0.0, 3.11, 16.2], [0.0, 0.0, 17.41], [1.44, 3.11, 17.41], [1.44, 5.01, 17.41], [1.44, 1.21, 17.41], [0.0, 3.11, 18.62], [0.0, 0.0, 19.31], [5.75, 3.11, 20.56], [1.42, 6.22, 20.5], [1.43, 1.9, 20.53], [1.43, 4.33, 20.53], [0.01, 6.22, 21.77], [0.01, 3.11, 22.48], [0.02, 0.0, 23.71], [1.49, 3.11, 23.72], [1.49, 5.04, 23.73], [1.49, 1.19, 23.72], [5.75, 3.11, 24.88], [2.87, 0.0, 6.82], [2.87, 3.11, 8.21], [4.31, 6.22, 7.9], [4.31, 1.96, 7.92], [4.31, 4.26, 7.91], [2.88, 6.22, 9.26], [2.87, 3.11, 10.0], [2.87, 6.22, 11.13], [4.31, 3.11, 11.24], [4.31, 5.0, 11.19], [4.31, 1.22, 11.19], [2.88, 3.11, 12.4], [2.88, 0.0, 13.09], [2.88, 3.11, 14.3], [4.31, 0.0, 14.3], [4.31, 1.9, 14.3], [4.31, 4.32, 14.3], [2.88, 0.0, 15.51], [2.88, 3.11, 16.2], [2.88, 0.0, 17.41], [4.31, 3.11, 17.41], [4.31, 5.01, 17.41], [4.31, 1.21, 17.41], [2.88, 3.11, 18.62], [2.88, 0.0, 19.31], [2.88, 3.11, 20.53], [4.33, 0.0, 20.5], [4.32, 1.9, 20.53], [4.32, 4.33, 20.53], [2.88, 6.22, 21.68], [2.88, 3.11, 22.4], [2.89, 0.0, 23.47], [4.27, 3.11, 23.69], [4.28, 5.03, 23.69], [4.28, 1.19, 23.69], [2.89, 3.11, 24.88], [1.74, 0.01, 49.14], [3.51, 4.68, 47.91], [5.44, 0.01, 47.09], [2.56, 4.68, 45.59], [0.7, 0.01, 44.63], [4.61, 4.68, 43.64], [1.73, 0.01, 42.21], [3.59, 4.68, 41.22], [5.45, 0.01, 40.24], [2.58, 4.67, 38.8], [0.71, 0.01, 37.82], [4.61, 4.68, 36.82], [1.73, 0.01, 35.4], [3.59, 4.68, 34.41], [5.45, 0.01, 33.42], [2.58, 4.67, 31.99], [0.72, 0.01, 30.99], [4.63, 4.69, 30.04], [1.74, 0.01, 28.57], [3.67, 4.79, 27.68], [5.48, 0.0, 26.47], [1.74, 3.12, 49.14], [3.51, 1.57, 47.91], [5.44, 3.12, 47.09], [2.56, 1.57, 45.59], [0.7, 3.12, 44.63], [4.61, 1.57, 43.64], [1.73, 3.12, 42.21], [3.59, 1.56, 41.22], [5.45, 3.12, 40.24], [2.58, 1.56, 38.8], [0.71, 3.12, 37.82], [4.61, 1.57, 36.82], [1.73, 3.12, 35.4], [3.59, 1.56, 34.41], [5.45, 3.12, 33.42], [2.58, 1.56, 31.99], [0.74, 3.12, 30.97], [4.63, 1.54, 30.04], [1.96, 3.12, 28.66], [3.67, 1.44, 27.68], [5.45, 3.12, 26.96]], "largest_force_eV_per_A": 0.052}, "notes_on_the_results": {"warnings": ["The slab of GeO₂ carries a field, by which its levels are put 0.13 eV lower at the interface than in its middle. The values are less sure for that.", "In r²SCAN's narrower gaps the two crystals' bands overlap, so charge that passes between them may make the offsets too small."]}, "run_times": ["structure search with the learned potential PET-MAD and D3 (114 atoms): 214 s on 16 vCPUs (Intel Xeon).", "r²SCAN+rVV10 potentials and edges of a bulk crystal in our DFT code, 2 runs (6 atoms): 4 to 5 s each on 16 vCPUs (AMD EPYC).", "HSE06 band edges of a bulk crystal in our DFT code, 2 runs (6 atoms): 5 to 38 s each on 16 vCPUs (AMD EPYC, Intel Xeon).", "r²SCAN+rVV10 relaxation of a slab in our DFT code, 3 runs (42 to 114 atoms): 64 to 716 s each on 16 vCPUs (AMD EPYC, Intel Xeon).", "r²SCAN+rVV10 single point of a slab in our DFT code, 3 runs (42 to 114 atoms): 45 to 271 s each on 16 vCPUs (Intel Xeon)."]}